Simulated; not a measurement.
{"property": "nucleation of a metal on a surface: a small cluster, flat against heaped", "metal": "Mn", "atoms": 3, "substrate": "α-cristobalite SiO₂(101) with 4.9 single silanols per nm²", "series": ["Mn clusters on α-cristobalite SiO₂(101) with 4.9 single silanols per nm², by the number of atoms", "Clusters of 3 atoms on α-cristobalite SiO₂(101) with 4.9 single silanols per nm², by the metal", "Clusters of 3 Mn atoms, by the substrate"], "slab": "The slab was cut from the bulk crystal, with two sheets of tetrahedra. Its lowest layers are held at the bulk's places, and their cut bonds are capped with H. Its top was annealed with the learned potential PET-MAD-S 1.6, and r²SCAN+rVV10 then chose among several forms. Its cell has 112 atoms.", "method": "Plane-wave PAW DFT, with a dipole correction, a 2×2 k-mesh and 0.03 eV of Gaussian smearing, from which the energies are extrapolated to none. r²SCAN+rVV10 (cutoff 570 eV) chose the structures. PBEsol (510 eV) and rev-vdW-DF2 (510 eV) relaxed those again wherever they give a value, with no wider search. All are on r²SCAN+rVV10's lattice. In the DFT code each final energy had a search for lower electronic states with collinear spins, which doesn't try every magnetic order. There is no spin–orbit, zero-point or thermal term, and no vibrations were calculated. The free atom is in each method's lowest state, which needn't be the real atom's.", "search": "The learned potentials PET-MAD-S v1.6.0 and PET-OMat-S v1.0.0 (with D3) and a third one relaxed 410 random, grown and altered starts, and any that split or came within 4.3 Å of its periodic image was dropped. r²SCAN+rVV10 at 450 eV on a 1×1 k-mesh shifted off Γ began to relax 18 of their low structures, and went on with 9, of which 5 had the full settings. A potential also chose some of the relaxations' steps, but every structure here ends on DFT's own forces (at most 0.06 eV/Å, or 0.08 in the other relaxed methods).", "definitions": "A cluster is heaped if an atom sits on top of others, or stands over 1.2 Å above one and clearly further from the slab, so an upright one counts. Any other is called flat, and can be tilted, puckered or even three-dimensional. Either may be a saddle. One under which a bond of the slab has parted counts apart, as reacted. Reactions, alloying and defects weren't searched for. But for their difference, the energies are of the lower of flat and heaped, and a positive binding is a gain.", "known_errors": "This method missed our own marks against measurements. In r²SCAN+rVV10, dimers' binding on metals had a median error of 47% (0.09 eV; always guessing the measured median gives 34%), too strong in 6 of 14, with the right sign in 10 of 11 changes over 0.1 eV. Lone atoms' binding, nearly all on metals, had a median error of 26% (0.53 eV; always guessing the measured median gives 15%), too strong in 21 of 26, with the right sign in 48 of 62 changes over 0.1 eV. Whether the flat cluster of six is the lower gave the observed wetting in 50 of 59 pairs, and wrongly said 'wets' in 9 and 'does not wet' in 0, while guessing that metals alone are wetted gets 50. No nitride, silica or passivated face was among these. A search of twice the effort from another seed, on 25 random pairs of this sort, ended over 0.1 eV lower for 8 of 129 structures and as much higher for 1 (by at most 1.2 eV, or 11% of that one's binding against free atoms). It found 6 forms that the first hadn't, and missed 3. With a denser mesh (and a metal one layer thicker) or a wider sheet, the binding per atom of 12 clusters of four against free atoms moved by at most 0.09 eV (2%). Heaped less flat moved by at most 0.11 eV (10% of its mean size), but for one case whose new search missed the lowest heap, by 2.0 eV.", "doubts": ["Some of these results are doubtful; see the notes after them."], "energies_eV": {"heaped less flat, for the whole cluster (positive if flat is lower)": {"r²SCAN+rVV10": 0.18, "PBEsol": -0.37, "rev-vdW-DF2": 0.17}, "binding per atom, against lone adatoms": {"r²SCAN+rVV10": 0.57, "PBEsol": 0.76, "rev-vdW-DF2": 0.53}, "binding of the last atom, against a lone adatom": {"r²SCAN+rVV10": 1.16, "PBEsol": 1.61, "rev-vdW-DF2": 1.07}, "binding per atom, against free atoms": {"r²SCAN+rVV10": 1.01, "PBEsol": 1.25, "rev-vdW-DF2": 0.92}}, "agreement_on_the_sign": {"heaped less flat, for the whole cluster (positive if flat is lower)": "the methods disagree", "binding per atom, against lone adatoms": "all 3 methods agree"}, "reacted_over_the_lowest_intact_in_r²SCAN+rVV10_eV": -1.99, "structures_in_r²SCAN+rVV10": {"surface_cell_ang": [[12.86, 0.0], [-2.05, 12.69]], "flat": {"shape": "planar", "raised_atoms": 0, "distances_between_neighbours_ang": [2.69, 2.71, 2.96], "each_atom's_nearest_in_the_slab_ang": ["O 2.24", "H 2.64, H 2.75", "H 2.85, O 3.16"], "heights_over_the_clean_slab's_highest_atom_but_H_ang": [1.77, 1.18, 1.57], "largest_move_of_a_slab_atom_but_H_ang": 0.34, "bader_charge_e": 0.34, "atoms'_Hirshfeld_moments_muB": [5.0, 4.8, 5.1], "moment_of_the_cell_muB": 15.0, "highest_filled_and_lowest_empty_level_on_the_mesh_from_the_vacuum_eV": [-4.01, -3.06], "binding_within_the_cluster_lifted_off_and_frozen_eV": 1.93, "binding_of_that_frozen_cluster_to_the_slab_eV": 1.08, "distance_to_its_periodic_image_ang": 10.3, "atoms_from_its_middle_ang": ["Mn -0.87 -1.39 0.27", "Mn -0.77 1.25 -0.33", "Mn 1.65 0.14 0.06"], "nearest_slab_atoms_ang": ["O -0.21 -2.73 -1.41", "H -3.11 0.16 -0.89", "H 1.40 2.74 -1.10", "H -0.41 -3.68 -1.36", "O -2.42 2.06 -2.81", "O 1.27 -1.10 -2.82", "Si 0.00 -2.09 -2.92"]}, "heaped": {"shape": "planar", "raised_atoms": 1, "distances_between_neighbours_ang": [2.74, 2.78, 2.84], "each_atom's_nearest_in_the_slab_ang": ["H 2.76", "O 3.92", "O 2.28, O 2.31, H 2.55"], "heights_over_the_clean_slab's_highest_atom_but_H_ang": [1.81, 3.4, 0.9], "largest_move_of_a_slab_atom_but_H_ang": 0.32, "bader_charge_e": 0.27, "atoms'_Hirshfeld_moments_muB": [5.1, 5.1, 4.5], "moment_of_the_cell_muB": 15.0, "highest_filled_and_lowest_empty_level_on_the_mesh_from_the_vacuum_eV": [-3.67, -2.83], "binding_within_the_cluster_lifted_off_and_frozen_eV": 1.97, "binding_of_that_frozen_cluster_to_the_slab_eV": 0.87, "distance_to_its_periodic_image_ang": 10.6, "atoms_from_its_middle_ang": ["Mn -1.55 -0.48 -0.23", "Mn 0.80 -0.33 1.36", "Mn 0.74 0.81 -1.14"], "nearest_slab_atoms_ang": ["O 2.00 -0.64 -2.36", "O 1.76 2.71 -1.97", "H -1.51 1.86 -1.69", "H 2.18 3.15 -1.22", "H 2.91 -0.64 -2.02", "H -3.32 -3.05 -1.17", "O -1.83 2.50 -2.39"]}, "reacted": {"shape": "planar", "distances_between_neighbours_ang": [2.51, 2.62, 2.69], "each_atom's_nearest_in_the_slab_ang": ["H 1.88", "H 1.73, O 1.90", "O 2.14"], "heights_over_the_clean_slab's_highest_atom_but_H_ang": [3.03, 1.1, 1.28], "slab_bonds_parted": {"H–O": 1}, "largest_move_of_a_slab_atom_but_H_ang": 0.28, "bader_charge_e": 1.38, "atoms'_Hirshfeld_moments_muB": [5.4, -4.0, -4.3], "moment_of_the_cell_muB": -3.0, "highest_filled_and_lowest_empty_level_on_the_mesh_from_the_vacuum_eV": [-3.24, -2.56], "distance_to_its_periodic_image_ang": 10.2, "atoms_from_its_middle_ang": ["Mn 0.01 -0.78 1.23", "Mn 1.34 0.39 -0.70", "Mn -1.35 0.39 -0.52"], "nearest_slab_atoms_ang": ["H 1.79 -0.46 0.73", "O 1.64 1.93 -1.78", "O -1.99 1.71 -2.08", "O 2.06 -1.37 -2.09", "H -1.74 2.64 -1.96", "H 3.00 -1.42 -1.84", "O -1.26 -0.24 -3.67", "Si -2.11 1.12 -3.63", "Si 1.79 2.72 -3.12"]}}, "lone_adatom": {"binding_against_the_free_atom_eV": {"r²SCAN+rVV10": 0.44, "PBEsol": 0.48, "rev-vdW-DF2": 0.38}, "in_r²SCAN+rVV10": {"each_atom's_nearest_in_the_slab_ang": ["O 2.22"], "heights_over_the_clean_slab's_highest_atom_but_H_ang": [1.22], "largest_move_of_a_slab_atom_but_H_ang": 0.44, "bader_charge_e": 0.21, "atoms'_Hirshfeld_moments_muB": [5.0], "moment_of_the_cell_muB": 5.0, "highest_filled_and_lowest_empty_level_on_the_mesh_from_the_vacuum_eV": [-4.33, -2.53]}}, "free_atom's_unpaired_electrons": {"r²SCAN+rVV10": 5.0, "PBEsol": 5.0, "rev-vdW-DF2": 5.0, "HSE06+D3(BJ)": 5.0}, "clean_slab_in_r²SCAN+rVV10": {"band_edges_from_the_vacuum_on_a_2x2_mesh_through_Gamma_eV": [-8.31, -1.59]}, "other_runs": "Those of the lone adatom, the clean slab and the other references are in this pair's record of two atoms, and each smaller cluster's in its own.", "notes_on_the_results": {"doubts": ["With 3 Mn a reacted structure lies lower in r²SCAN+rVV10, so the intact ones that the energies use are only metastable.", "The program questioned the state or energy of the lone adatom in HSE06+D3(BJ) (dispersion_reference_change) and the flat cluster of 2 in HSE06+D3(BJ) (dispersion_reference_change)."]}, "run_times": ["relaxations with a learned potential, and not DFT, 4 runs (115 atoms): 1 to 22 s each on one shared H100.", "search for a cluster's structures on the learned potential PET-MAD-S v1.6.0 (115 atoms): 1,381 s on 8 vCPUs (AMD EPYC).", "search for a cluster's structures on the learned potential PET-OMat-S v1.0.0 (115 atoms): 1,404 s on 8 vCPUs (AMD EPYC).", "r²SCAN+rVV10 points of a first look at a cluster, in the DFT code, 8 runs (115 atoms): 189 to 746 s each on 8 vCPUs (AMD EPYC, AMD EPYC 9755, Intel Xeon).", "r²SCAN+rVV10 points of a first look at a cluster (first steps chosen on PET-OMat-S v1.0.0, corrected to them), in the DFT code, 4 runs (115 atoms): 391 to 626 s each on 8 vCPUs (AMD EPYC, Intel Xeon).", "r²SCAN+rVV10 points of a first look at a cluster (first steps chosen on PET-MAD-S v1.6.0, corrected to them), in the DFT code, 6 runs (115 atoms): 257 to 1,081 s each on 8 vCPUs (AMD EPYC, Intel Xeon).", "r²SCAN+rVV10 points that relax a cluster, in the DFT code, 7 runs (115 atoms): 146 to 815 s each on 8 vCPUs (AMD EPYC, Intel Xeon).", "r²SCAN+rVV10 points that relax a cluster (first steps chosen on PET-OMat-S v1.0.0, corrected to them), in the DFT code (115 atoms): 1,183 s on 8 vCPUs (AMD EPYC).", "r²SCAN+rVV10 points that relax a cluster (first steps chosen on PET-MAD-S v1.6.0, corrected to them), in the DFT code (115 atoms): 734 s on 8 vCPUs (AMD EPYC).", "r²SCAN+rVV10 points that relax a cluster, with the search for lower states, in the DFT code, 4 runs (115 atoms): 483 to 1,029 s each on 16 vCPUs (AMD EPYC, Intel Xeon, Intel Xeon 6975P-C).", "r²SCAN+rVV10 points that relax a cluster, with the search for lower states (first steps chosen on PET-MAD-S v1.6.0, corrected to them), in the DFT code (115 atoms): 1,440 s on 16 vCPUs (Intel Xeon).", "PBEsol points that relax a cluster, with the search for lower states, in the DFT code, 3 runs (115 atoms): 393 to 1,820 s each on 16 vCPUs (AMD EPYC 9755, Intel Xeon, Intel Xeon 6975P-C).", "rev-vdW-DF2 points that relax a cluster, with the search for lower states, in the DFT code, 2 runs (115 atoms): 214 to 385 s each on 16 vCPUs (AMD EPYC).", "r²SCAN+rVV10 single points of a cluster lifted off its slab, with the search for lower states, in the DFT code, 2 runs (3 atoms): 212 to 637 s each on 8 vCPUs (AMD EPYC 9755)."]}